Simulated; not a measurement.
{"material": "P4₂/mbc PdSe(001) on Pm-3m CsCl(100)", "family": "junctions of semiconductors and insulators", "design": {"substrate": "CsCl", "film": "PdSe", "fit": 1}, "method": "One abrupt interface between two stoichiometric slabs in vacuum, at 0 K, with the film strained to the substrate. Indices are on the axes of each space group's standard setting. Each crystal was relaxed beforehand in r²SCAN+rVV10 in VASP. The learned potential PET-MAD ranked its faces and endings, and with D3 chose the arrangement, and but for magnetic metals and some other magnets set the film's thinning and inner displacements and each slab's far face, which DFT holds as they are. r²SCAN+rVV10 in our DFT code (PAW, 480 eV, dipole correction) relaxed up to 6 Å on each side of the interface, and the same atoms of each slab alone, for up to three pairs of endings. The values are those of the pair with the highest work of separation less the cost of its two cuts, which is the potential's less what the bare slabs gain in DFT. That pair's bare film is then compared, by its shape, with a table, made once beforehand, of the substrates that this library's calculations relaxed for the same cut of its face. Here the most like of them lies clearly above the lowest in a cell that tiles this one, of those with no more paired anions. So the film is also started from that lowest slab, strained to fit, and relaxed and run in the same way as the search's. It ends 0.13 J/m² lower, so the work of separation, the film's bare levels and the dipole are that film's. The field that carries the film's band edges to the interface in the joined cell is still fitted with the search's own film. Band edges are those of the unstrained bulk crystals in HSE06, plus any spin–orbit shift, lined up by the atoms' potentials in each slab's middle, and followed to the interface along any field there. The spin–orbit shifts of CsCl and PdSe are from r²SCAN in VASP.", "check_against_measurements": {"summary": "The valence offsets were compared with published measurements on 103 pairs, whatever face was measured, and the conduction offsets on 40, many of them derived from measured gaps. They were 0.91 and 0.93 eV off (root mean square). Half of the valence offsets were within 0.38 eV, but 19 missed by over 1 eV, and the worst by 3.9 eV. Sorted afterwards, those with a face that is said to be made neutral by a partly filled plane, or with a warning of a field, did no better than predicting no change, and those with a gap of over 6 eV were about 1.2 eV off. The work and the dipole are unchecked. About a fifth of the library was added after this comparison: most of its magnets, ordered alloys and semimetals, every crystal of over 24 atoms, and those with Pr, Nd or a noble gas.", "properties": {"valence offset": {"bar": "missed, with a mean error in a change of 0.92 eV, against a bar of 0.35 and 1.76 for predicting no change", "least_change_taken_as_resolved": "0.95 eV"}, "conduction offset": {"bar": "missed, with a mean error in a change of 0.70 eV, against a bar of 0.35 and 1.42 for predicting no change", "least_change_taken_as_resolved": "0.95 eV"}}}, "warnings": ["Only those faces of PdSe that have small cells were tried, so it may have one of lower energy.", "Nothing tests how far the two crystals would react in time, or whether this interface could be grown. Other faces, endings or oxygen contents can give very different values."], "caution": "Some of these results are doubtful; see the notes after them.", "substrate": {"formula": "CsCl", "space_group": "Pm-3m", "lattice_lengths_A": [4.092, 4.092, 4.092], "face": "(100)", "cells_in_the_ending": 2, "outer_planes_before_relaxing": "Cs, Cl₂ at 2.0 Å", "on_the_relaxed_bare_face": "each element's outermost atom lies at a depth of 0.0 Å for Cs and 1.6 Å for Cl", "hse06_gap_eV": 6.59, "r2scan_rvv10_gap_without_spin_orbit_coupling_eV": 5.82, "spin_orbit_coupling_included": true, "bare_ionisation_energy_eV": 4.73, "bare_electron_affinity_eV": -1.85}, "film": {"formula": "PdSe", "space_group": "P4_2/mbc", "lattice_lengths_A": [11.649, 11.649, 7.026], "face": "(001)", "cells_in_the_ending": 1, "outer_planes_before_relaxing": "Pd₄, Pd₄Se₈ at 1.7 Å, Se₄ at 1.9 Å (the cut goes through a plane of Pd₈, and leaves it partly filled, with Pd₄)", "on_the_relaxed_bare_face": "each element's outermost atom lies at a depth of 0.0 Å for Se and 0.7 Å for Pd", "note": "The lattice lengths are the unstrained crystal's, and the bare levels the strained film's.", "hse06_gap_eV": 0.89, "r2scan_rvv10_gap_without_spin_orbit_coupling_eV": 0.36, "spin_orbit_coupling_included": true, "bare_ionisation_energy_eV": 6.0, "bare_electron_affinity_eV": 5.11}, "fit": "1 cell of PdSe(001) on 8 of CsCl(100), with [010] along [011], in 134.0 Å² and 248 atoms; the film is strained by −0.6% and −0.6% in the plane and +0.9% along its normal", "values": {"valence_offset_eV": 1.51, "conduction_offset_eV": -4.19, "work_of_separation_J_per_m2": 0.33, "shortest_distance_across_A": 2.45, "interface_dipole_eV": null, "alignment": "straddling (type I), with the lower conduction edge in PdSe and the higher valence edge in PdSe"}, "standard_errors": {}, "definitions": {"valence_offset_eV": "The film's valence edge less the substrate's.", "conduction_offset_eV": "The film's conduction edge less the substrate's.", "work_of_separation_J_per_m2": "The energy to part the interface into two relaxed slabs, with the film still strained.", "shortest_distance_across_A": "The shortest distance between an atom of the substrate and one of the film.", "interface_dipole_eV": "How far joining raises the film's levels against the substrate's, from where a common vacuum level puts them."}, "search": ["the learned potential PET-MAD, with D3's dispersion, relaxed 32 placings of 2 pairs of endings, and has a work of separation of 0.44 J/m² for this one, against its own bare slabs", "CsCl(100) is made neutral by a partly filled outer plane, and ends, before relaxing and in 2 cells of its face, in Cs, Cl₂ at 2.0 Å", "PdSe ends, before relaxing and in one cell of its face, in Pd₄, Pd₄Se₈ at 1.7 Å, Se₄ at 1.9 Å (the cut goes through a plane of Pd₈, and leaves it partly filled, with Pd₄)"], "other_endings": ["with CsCl ending in Cl, Cs₂ at 2.0 Å, the search's own cells rank 0.09 J/m² behind in the same DFT, and that pair was taken no further"], "bonding": "shortest distance across 2.45 Å (Pd–Cl, the film's atom first); contacts within 1.17 times their covalent radii and 0.7 Å of both atoms' shortest: Pd–Cl 2.2 per nm² at 2.45–2.49 Å, Se–Cs 6.7 per nm² at 3.57–4.00 Å, Pd–Cs 3.7 per nm² at 3.62–4.10 Å", "structure": {"cell_A": [[8.185, 8.185, 0.0], [-8.185, 8.185, 0.0], [0.0, 0.0, 60.48]], "symbols": "Cs Cl Cl Cs Cs Cl Cl Cs Cs Cl Cl Cs Cs Cl Cl Cs Cs Cl Cl Cs Cs Cl Cl Cs Cs Cl Cl Cs Cs Cl Cl Cs Cs Cl Cl Cs Cs Cl Cl Cs Cs Cl Cl Cs Cs Cl Cl Cs Cs Cl Cl Cs Cs Cl Cl Cs Cs Cl Cl Cs Cs Cl Cl Cs Cs Cl Cl Cs Cs Cl Cl Cs Cs Cl Cl Cs Cs Cl Cl Cs Pd Pd Pd Pd Se Se Se Se Pd Pd Pd Pd Se Se Se Se Se Se Se Se Pd Pd Pd Pd Pd Pd Pd Pd Se Se Se Se Pd Pd Pd Pd Se Se Se Se Se Se Se Se Pd Pd Pd Pd Pd Pd Pd Pd Se Se Se Se Pd Pd Pd Pd Se Se Se Se Se Se Se Se Pd Pd Pd Pd Pd Pd Pd Pd Se Se Se Se Pd Pd Pd Pd Se Se Se Se Se Se Se Se Pd Pd Pd Pd Pd Pd Pd Pd Se Se Se Se Pd Pd Pd Pd Se Se Se Se Se Se Se Se Pd Pd Pd Pd Pd Pd Pd Pd Se Se Se Se Pd Pd Pd Pd Se Se Se Se Se Se Se Se Pd Pd Pd Pd Pd Pd Pd Pd Se Se Se Se Pd Pd Pd Pd Se Se Se Se Se Se Se Se Pd Pd Pd Pd", "substrate_atoms": 80, "positions_from_the_learned_potential_A": [[0.0, 16.35, 7.37], [-2.05, 6.13, 9.04], [-2.03, 2.04, 9.05], [-8.18, 8.18, 11.26], [0.0, 4.09, 10.97], [-2.05, 6.14, 13.18], [-2.05, 2.05, 13.18], [0.0, 0.0, 15.23], [0.0, 4.09, 15.23], [-2.05, 6.14, 17.27], [-2.05, 2.05, 17.27], [0.0, 0.0, 19.32], [0.0, 4.09, 19.32], [-2.05, 6.14, 21.37], [-2.05, 2.05, 21.37], [-8.18, 8.18, 23.74], [0.03, 4.11, 23.42], [-2.15, 6.12, 25.41], [-2.02, 2.08, 25.36], [-0.02, 4.06, 27.27], [4.1, 12.26, 7.37], [-6.14, 10.22, 9.04], [-6.13, 6.13, 9.05], [-4.09, 4.09, 11.26], [-4.09, 8.18, 10.97], [2.05, 2.05, 13.18], [-6.14, 6.14, 13.18], [-4.09, 4.09, 15.23], [-4.09, 8.18, 15.23], [2.05, 2.05, 17.27], [-6.14, 6.14, 17.27], [-4.09, 4.09, 19.32], [-4.09, 8.18, 19.32], [2.05, 2.05, 21.37], [-6.14, 6.14, 21.37], [4.14, 12.22, 23.54], [-4.05, 8.25, 23.32], [-6.1, 10.17, 25.49], [1.44, 14.89, 27.04], [-3.78, 8.37, 27.32], [-4.09, 12.26, 7.37], [2.05, 10.22, 9.04], [2.06, 6.13, 9.05], [-4.09, 12.27, 11.26], [4.1, 8.18, 10.97], [2.05, 10.23, 13.18], [2.05, 6.14, 13.18], [4.09, 4.09, 15.23], [4.09, 8.18, 15.23], [2.05, 10.23, 17.27], [2.05, 6.14, 17.27], [4.09, 4.09, 19.32], [4.09, 8.18, 19.32], [2.05, 10.23, 21.37], [2.05, 6.14, 21.37], [4.01, 4.16, 23.71], [4.09, 8.17, 23.42], [2.01, 10.43, 25.45], [2.08, 6.19, 25.69], [4.18, 8.42, 27.27], [0.0, 8.17, 7.37], [-2.05, 14.31, 9.04], [-2.03, 10.22, 9.05], [0.0, 8.18, 11.26], [0.0, 12.27, 10.97], [-2.05, 14.32, 13.18], [-2.05, 10.23, 13.18], [0.0, 8.18, 15.23], [0.0, 12.28, 15.23], [-2.05, 14.32, 17.27], [-2.05, 10.23, 17.27], [0.0, 8.18, 19.32], [0.0, 12.28, 19.32], [-2.05, 14.32, 21.37], [-2.05, 10.23, 21.37], [0.08, 8.13, 23.71], [-0.08, 12.24, 23.34], [-2.03, 14.31, 25.46], [-2.08, 10.21, 25.2], [-0.41, 11.94, 27.33], [2.93, 8.88, 53.1], [1.65, 11.25, 53.11], [2.68, 5.98, 52.73], [1.88, 14.17, 52.74], [-0.26, 10.46, 51.93], [4.84, 9.72, 51.94], [-5.22, 7.96, 51.98], [1.61, 4.0, 51.95], [0.02, 5.9, 51.72], [-1.86, 12.24, 51.65], [-3.64, 6.06, 51.74], [6.43, 7.94, 51.64], [4.87, 6.02, 51.79], [-1.78, 7.59, 51.98], [-0.3, 14.16, 51.77], [-1.84, 4.37, 51.99], [1.61, 7.77, 51.51], [2.95, 12.39, 51.51], [0.04, 1.4, 51.66], [-3.64, 10.57, 51.67], [0.78, 9.45, 49.94], [3.82, 10.73, 49.94], [2.97, 3.31, 50.02], [-6.55, 8.68, 50.03], [-2.52, 9.01, 50.1], [-1.06, 2.99, 50.1], [3.32, 6.75, 50.01], [1.28, 13.44, 50.0], [2.86, 12.42, 48.39], [1.75, 7.77, 48.39], [-3.52, 10.61, 48.48], [-0.04, 1.4, 48.47], [-3.64, 6.01, 48.25], [6.41, 7.86, 48.28], [0.07, 5.99, 48.25], [-1.8, 12.34, 48.28], [-0.19, 14.18, 48.25], [-1.79, 4.42, 48.29], [4.8, 6.01, 48.26], [-1.78, 7.59, 48.29], [4.69, 9.53, 48.04], [-0.07, 10.66, 48.04], [1.76, 4.24, 48.08], [-5.33, 7.77, 48.08], [3.01, 8.68, 46.49], [1.61, 11.52, 46.49], [-4.44, 9.42, 46.5], [0.88, 2.59, 46.5], [3.33, 5.27, 46.5], [1.28, 14.93, 46.49], [-1.06, 9.05, 46.5], [-2.51, 2.96, 46.49], [-0.04, 10.63, 44.9], [4.66, 9.57, 44.9], [-5.32, 7.76, 44.9], [1.76, 4.24, 44.91], [0.07, 6.0, 44.72], [-1.79, 12.33, 44.73], [-3.63, 6.01, 44.72], [6.41, 7.86, 44.73], [4.82, 6.01, 44.73], [-1.77, 7.59, 44.71], [-0.2, 14.18, 44.73], [-1.79, 4.42, 44.71], [1.78, 7.74, 44.54], [2.84, 12.45, 44.54], [-0.02, 1.36, 44.54], [-3.54, 10.65, 44.54], [0.89, 9.4, 42.95], [3.73, 10.79, 42.95], [2.99, 3.35, 42.95], [-6.55, 8.66, 42.95], [-2.53, 9.07, 42.95], [-1.04, 2.93, 42.95], [3.36, 6.73, 42.95], [1.27, 13.46, 42.95], [2.84, 12.45, 41.35], [1.78, 7.74, 41.36], [-3.54, 10.65, 41.36], [-0.02, 1.36, 41.36], [-3.64, 6.01, 41.18], [6.41, 7.86, 41.17], [0.07, 6.0, 41.18], [-1.79, 12.33, 41.17], [-0.2, 14.18, 41.17], [-1.79, 4.41, 41.19], [4.81, 6.01, 41.17], [-1.78, 7.59, 41.18], [4.66, 9.56, 41.0], [-0.04, 10.63, 41.0], [1.76, 4.25, 40.99], [-5.33, 7.76, 40.99], [3.01, 8.68, 39.4], [1.61, 11.52, 39.4], [-4.44, 9.42, 39.4], [0.88, 2.59, 39.4], [3.33, 5.27, 39.4], [1.28, 14.93, 39.4], [-1.06, 9.05, 39.4], [-2.51, 2.96, 39.4], [-0.04, 10.63, 37.81], [4.66, 9.57, 37.81], [-5.32, 7.76, 37.81], [1.76, 4.24, 37.81], [0.07, 6.0, 37.62], [-1.79, 12.33, 37.64], [-3.63, 6.01, 37.62], [6.41, 7.86, 37.64], [4.82, 6.01, 37.64], [-1.77, 7.59, 37.62], [-0.2, 14.18, 37.64], [-1.79, 4.42, 37.62], [1.78, 7.74, 37.45], [2.84, 12.45, 37.45], [-0.02, 1.36, 37.45], [-3.54, 10.65, 37.45], [0.89, 9.4, 35.86], [3.73, 10.79, 35.86], [2.99, 3.35, 35.86], [-6.55, 8.66, 35.86], [-2.53, 9.07, 35.86], [-1.04, 2.93, 35.86], [3.36, 6.73, 35.86], [1.27, 13.46, 35.85], [2.83, 12.43, 34.29], [1.79, 7.77, 34.27], [-3.53, 10.64, 34.29], [-0.03, 1.36, 34.29], [-3.65, 5.97, 34.08], [6.41, 7.87, 34.05], [0.09, 6.04, 34.06], [-1.79, 12.33, 34.06], [-0.21, 14.18, 34.09], [-1.75, 4.43, 34.08], [4.82, 6.02, 34.07], [-1.82, 7.58, 34.08], [4.69, 9.6, 33.9], [-0.09, 10.58, 33.92], [1.8, 4.29, 33.91], [-5.36, 7.73, 33.93], [3.01, 8.71, 32.35], [1.6, 11.49, 32.39], [-4.31, 9.32, 32.38], [0.75, 2.66, 32.38], [3.4, 5.26, 32.29], [1.21, 14.96, 32.33], [-1.12, 9.03, 32.26], [-2.49, 3.0, 32.27], [0.02, 10.59, 30.72], [4.65, 9.57, 30.72], [-5.43, 7.77, 30.7], [1.76, 4.27, 30.71], [0.03, 6.12, 30.68], [-1.8, 12.25, 30.74], [-3.66, 6.02, 30.65], [6.44, 7.9, 30.66], [4.9, 6.0, 30.44], [-1.84, 7.65, 30.37], [-0.16, 14.12, 30.49], [-1.81, 4.49, 30.43], [1.58, 8.08, 30.46], [3.05, 12.2, 30.57], [-0.23, 1.63, 30.32], [-3.39, 10.43, 30.38], [-5.85, 10.17, 30.14], [-7.43, 8.08, 29.01], [2.66, 6.19, 29.55], [1.97, 13.77, 29.2]], "relaxed_positions_A": [[0.0, 16.35, 7.37], [-2.05, 6.13, 9.04], [-2.03, 2.04, 9.05], [-8.18, 8.18, 11.26], [0.0, 4.09, 10.97], [-2.05, 6.14, 13.18], [-2.05, 2.05, 13.18], [0.0, 0.0, 15.23], [0.0, 4.09, 15.23], [-2.05, 6.14, 17.27], [-2.05, 2.05, 17.27], [0.0, 0.0, 19.32], [0.0, 4.09, 19.32], [-2.05, 6.14, 21.37], [-2.05, 2.05, 21.37], [-8.16, 8.16, 23.58], [-0.0, 4.07, 23.29], [-2.09, 6.11, 25.36], [-1.99, 2.11, 25.15], [-0.15, 3.9, 27.26], [4.1, 12.26, 7.37], [-6.14, 10.22, 9.04], [-6.13, 6.13, 9.05], [-4.09, 4.09, 11.26], [-4.09, 8.18, 10.97], [2.05, 2.05, 13.18], [-6.14, 6.14, 13.18], [-4.09, 4.09, 15.23], [-4.09, 8.18, 15.23], [2.05, 2.05, 17.27], [-6.14, 6.14, 17.27], [-4.09, 4.09, 19.32], [-4.09, 8.18, 19.32], [2.05, 2.05, 21.37], [-6.14, 6.14, 21.37], [4.1, 12.28, 23.46], [-4.06, 8.23, 23.25], [-6.12, 10.18, 25.42], [1.4, 14.91, 26.98], [-3.8, 8.35, 27.26], [-4.09, 12.26, 7.37], [2.05, 10.22, 9.04], [2.06, 6.13, 9.05], [-4.09, 12.27, 11.26], [4.1, 8.18, 10.97], [2.05, 10.23, 13.18], [2.05, 6.14, 13.18], [4.09, 4.09, 15.23], [4.09, 8.18, 15.23], [2.05, 10.23, 17.27], [2.05, 6.14, 17.27], [4.09, 4.09, 19.32], [4.09, 8.18, 19.32], [2.05, 10.23, 21.37], [2.05, 6.14, 21.37], [4.01, 4.16, 23.65], [4.13, 8.22, 23.33], [2.01, 10.41, 25.41], [2.23, 6.12, 26.57], [4.37, 8.7, 27.25], [0.0, 8.17, 7.37], [-2.05, 14.31, 9.04], [-2.03, 10.22, 9.05], [0.0, 8.18, 11.26], [0.0, 12.27, 10.97], [-2.05, 14.32, 13.18], [-2.05, 10.23, 13.18], [0.0, 8.18, 15.23], [0.0, 12.28, 15.23], [-2.05, 14.32, 17.27], [-2.05, 10.23, 17.27], [0.0, 8.18, 19.32], [0.0, 12.28, 19.32], [-2.05, 14.32, 21.37], [-2.05, 10.23, 21.37], [0.08, 8.13, 23.65], [-0.08, 12.25, 23.28], [-2.08, 14.37, 25.39], [-2.1, 10.18, 25.13], [-0.52, 11.97, 27.26], [2.92, 8.87, 53.08], [1.65, 11.24, 53.09], [2.67, 5.97, 52.71], [1.87, 14.16, 52.72], [-0.27, 10.45, 51.91], [4.83, 9.71, 51.92], [-5.23, 7.96, 51.95], [1.6, 3.99, 51.93], [0.02, 5.89, 51.7], [-1.87, 12.23, 51.63], [-3.65, 6.05, 51.72], [6.43, 7.93, 51.62], [4.86, 6.01, 51.77], [-1.79, 7.58, 51.96], [-0.31, 14.15, 51.75], [-1.85, 4.36, 51.97], [1.6, 7.76, 51.49], [2.94, 12.38, 51.49], [0.03, 1.4, 51.64], [-3.65, 10.57, 51.65], [0.77, 9.44, 49.92], [3.81, 10.73, 49.92], [2.96, 3.3, 50.0], [-6.56, 8.67, 50.01], [-2.53, 9.0, 50.08], [-1.07, 2.98, 50.08], [3.31, 6.74, 49.98], [1.27, 13.43, 49.98], [2.85, 12.42, 48.37], [1.74, 7.76, 48.37], [-3.53, 10.6, 48.45], [-0.05, 1.39, 48.45], [-3.65, 6.01, 48.23], [6.4, 7.85, 48.26], [0.06, 5.99, 48.23], [-1.81, 12.33, 48.26], [-0.2, 14.18, 48.23], [-1.8, 4.41, 48.27], [4.79, 6.0, 48.24], [-1.79, 7.58, 48.27], [4.68, 9.53, 48.02], [-0.08, 10.66, 48.02], [1.75, 4.24, 48.05], [-5.34, 7.76, 48.06], [3.0, 8.67, 46.47], [1.6, 11.51, 46.47], [-4.45, 9.41, 46.48], [0.87, 2.58, 46.48], [3.32, 5.26, 46.47], [1.27, 14.92, 46.47], [-1.06, 9.04, 46.47], [-2.52, 2.95, 46.47], [-0.05, 10.62, 44.88], [4.65, 9.56, 44.88], [-5.33, 7.76, 44.88], [1.75, 4.24, 44.89], [0.06, 5.99, 44.7], [-1.8, 12.33, 44.71], [-3.64, 6.0, 44.69], [6.4, 7.85, 44.71], [4.81, 6.0, 44.71], [-1.78, 7.58, 44.69], [-0.2, 14.17, 44.71], [-1.8, 4.41, 44.69], [1.77, 7.74, 44.52], [2.83, 12.44, 44.52], [-0.03, 1.35, 44.52], [-3.55, 10.64, 44.52], [0.88, 9.39, 42.93], [3.72, 10.78, 42.93], [2.98, 3.34, 42.93], [-6.56, 8.65, 42.93], [-2.53, 9.06, 42.93], [-1.05, 2.93, 42.93], [3.35, 6.73, 42.93], [1.26, 13.46, 42.93], [2.83, 12.44, 41.33], [1.77, 7.74, 41.33], [-3.55, 10.64, 41.34], [-0.03, 1.35, 41.34], [-3.64, 6.0, 41.16], [6.4, 7.85, 41.15], [0.06, 5.99, 41.16], [-1.8, 12.33, 41.15], [-0.2, 14.17, 41.15], [-1.8, 4.41, 41.16], [4.8, 6.0, 41.15], [-1.79, 7.58, 41.16], [4.65, 9.56, 40.97], [-0.05, 10.62, 40.98], [1.75, 4.24, 40.97], [-5.34, 7.76, 40.97], [3.0, 8.67, 39.38], [1.6, 11.51, 39.38], [-4.45, 9.41, 39.38], [0.87, 2.58, 39.38], [3.32, 5.26, 39.38], [1.27, 14.92, 39.38], [-1.06, 9.04, 39.38], [-2.52, 2.95, 39.38], [-0.05, 10.62, 37.79], [4.65, 9.56, 37.79], [-5.33, 7.76, 37.79], [1.75, 4.24, 37.79], [0.06, 5.99, 37.6], [-1.8, 12.33, 37.61], [-3.64, 6.0, 37.6], [6.4, 7.85, 37.62], [4.81, 6.0, 37.62], [-1.78, 7.58, 37.6], [-0.2, 14.17, 37.62], [-1.8, 4.41, 37.6], [1.77, 7.74, 37.43], [2.83, 12.44, 37.43], [-0.03, 1.35, 37.43], [-3.55, 10.64, 37.43], [0.88, 9.39, 35.84], [3.72, 10.78, 35.84], [2.98, 3.34, 35.84], [-6.56, 8.65, 35.84], [-2.53, 9.06, 35.84], [-1.05, 2.93, 35.84], [3.35, 6.73, 35.84], [1.26, 13.46, 35.83], [2.82, 12.41, 34.26], [1.79, 7.76, 34.24], [-3.53, 10.64, 34.27], [-0.03, 1.38, 34.25], [-3.67, 5.96, 34.04], [6.42, 7.87, 34.07], [0.07, 6.04, 34.02], [-1.79, 12.32, 34.07], [-0.21, 14.18, 34.08], [-1.77, 4.43, 34.06], [4.85, 6.02, 34.09], [-1.84, 7.57, 34.05], [4.7, 9.59, 33.87], [-0.11, 10.55, 33.87], [1.79, 4.31, 33.88], [-5.36, 7.72, 33.88], [3.06, 8.63, 32.3], [1.58, 11.46, 32.36], [-4.21, 9.27, 32.32], [0.68, 2.75, 32.32], [3.42, 5.3, 32.31], [1.2, 14.95, 32.3], [-1.12, 8.98, 32.21], [-2.48, 3.0, 32.25], [-0.01, 10.57, 30.69], [4.68, 9.58, 30.7], [-5.46, 7.78, 30.69], [1.84, 4.36, 30.71], [0.05, 6.1, 30.72], [-1.83, 12.26, 30.62], [-3.69, 6.0, 30.62], [6.45, 7.9, 30.56], [4.8, 6.02, 30.42], [-1.82, 7.6, 30.29], [-0.16, 14.11, 30.46], [-1.82, 4.5, 30.41], [1.74, 7.85, 30.39], [2.95, 12.24, 30.51], [-0.2, 1.62, 30.26], [-3.37, 10.43, 30.33], [-5.82, 10.2, 30.25], [-7.39, 8.1, 28.95], [2.79, 6.19, 29.0], [1.85, 13.71, 29.07]], "largest_force_eV_per_A": 0.075}, "notes_on_the_results": {"warnings": ["CsCl's bare levels, and so the dipole, are those of its partly filled plane, and may be far from a real surface's. So may the line-up, where the crystals hardly bond.", "Alone, the slab of PdSe has states deep in its gap, as a face that isn't fully reconstructed does. Its bare levels, the dipole and the work may therefore be far from a real surface's, and so may the line-up where the crystals hardly bond.", "The joined cell has next to no gap in r²SCAN, so the offsets depend on how the states there are filled.", "The joined cell has rearranged, moving an atom of Cl in CsCl by 1.8 Å and an atom of Pd in PdSe by 2.1 Å, and another search could end elsewhere.", "The crystals have begun to react or mix, and the values include that. These atoms have lost at least half of their shortest bonds to their own crystal, and are bonded to the other: 1 Cl of CsCl (from Cs to Pd).", "Alone, the slab of PdSe has rearranged, moving an atom of Pd by 2.2 Å. Its bare levels are that slab's, and the work is measured against it.", "The joined cell is the search's own, and wasn't started again from the lower bare film, so it may not be the lowest. A lower one would have a higher work, and could have another line-up and dipole.", "The comparison with measurements had each search's own bare slabs and joined cell, so it doesn't test a work that is found this way."], "why_null": "Values of interface_dipole_eV that aren't known to be sound are left out."}, "run_times": ["structure search with the learned potential PET-MAD and D3 (248 atoms): 612 s on 16 vCPUs (Intel Xeon).", "r²SCAN+rVV10 potentials and edges of a bulk crystal in our DFT code, 2 runs (2 to 48 atoms): 5 to 15 s each on 16 vCPUs (AMD EPYC).", "HSE06 band edges of a bulk crystal in our DFT code (2 atoms): 5 s on 16 vCPUs (AMD EPYC).", "HSE06 band edges of a bulk crystal in our DFT code (48 atoms): 32 s on 60 vCPUs (AMD EPYC).", "r²SCAN+rVV10 relaxation of a slab in our DFT code, 6 runs (80 to 248 atoms): 87 to 9,210 s each on 16 vCPUs (AMD EPYC, Intel Xeon).", "r²SCAN+rVV10 single point of a slab in our DFT code, 5 runs (80 to 248 atoms): 32 to 2,854 s each on 16 vCPUs (AMD EPYC, Intel Xeon).", "r²SCAN+rVV10 relaxation of the film that starts from the table's slab in our DFT code (168 atoms): 540 s on 16 vCPUs (Intel Xeon).", "r²SCAN+rVV10 single point of the film that starts from the table's slab in our DFT code (168 atoms): 270 s on 16 vCPUs (Intel Xeon).", "HSE06 band edges of CsCl, at listed points and over the zone, in our DFT code (2 atoms): 7 s on 16 vCPUs (AMD EPYC).", "HSE06 band edges of PdSe, at listed points and over the zone, in our DFT code (48 atoms): 74 s on 16 vCPUs (AMD EPYC)."]}